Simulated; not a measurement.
{"formula": "TiMn6Si6", "space_group": "P6/mmm", "property": "magnetic ground state among collinear orders", "method": {"name": "r²SCAN", "program": "dft", "known_error": "On metals of V to Ni other than oxides and halides in our tests, it told rightly whether a magnet has a net moment or is an antiferromagnet in 82 of 96, made strong magnets' net moments 14% too large on average, and gave moments to 13 of 22 that have no magnetic order. Its competing phases and elements may have used any of our builds. Put on one zero, their energies agreed within 0.13 meV per atom in nine of ten, but about one magnetic run in fifty ended in another state."}, "notes": ["The moments are spins alone, and a site's is that within a sphere whose radius is about 0.4 of its atom's shortest bond.", "A label such as Si2 counts that element's sites, in the structure's order.", "Plain r²SCAN's moments in the antiferromagnetic metals that we tested were about right where the measured ones are large, but 1 to 2 μB too high where those are about 2 μB or less. Plain r²SCAN also gives moments, small or large, to many metals that have no magnetic order."], "caution": "Some of these results are doubtful; see the notes after them.", "structure": {"cell": {"a": 4.93, "c": 7.817}, "sites": [["Ti", "1a", 0, 0, 0], ["Mn", "6i", 0.5, 0, 0.249], ["Si", "2c", "1/3", "2/3", 0], ["Si", "2d", "1/3", "2/3", 0.5], ["Si", "2e", 0, 0, 0.3395]], "relaxed_in": "r²SCAN", "starting_structure": "a guess, made by putting other elements into a structure that a learned potential had relaxed, and scaling its cell"}, "values": {"magnetic_order": "antiferromagnetic", "kind_of_order_is_decided_in_this_method": true, "net_moment_μB_per_formula_unit": 0.0, "site_moments_μB": {"Mn": [2.19, -2.19], "Si2": [0.11, -0.11], "Si3": [0.11, -0.11]}, "list_of_orders": [{"order": "the ground state's order (spins opposed in none of the Mn–Mn pairs at 2.47 Å and half at 3.90 Å)", "energy_meV_per_magnetic_atom": -8.3}, {"order": "parallel spins", "energy_meV_per_magnetic_atom": 0}, {"order": "spins opposed in none of the Mn–Mn pairs at 2.47 Å and all at 3.90 Å", "energy_meV_per_magnetic_atom": 54}, {"order": "spins opposed in 1/3 of the Mn–Mn pairs at 2.47 Å and 1/3 at 3.90 Å", "energy_meV_per_magnetic_atom": 123}]}, "ground_state": {"method": "r²SCAN", "program": "dft", "energy_above_hull_meV_per_atom": 36}, "notes_on_the_results": {"notes": ["By their coarse meshes of k-points, the list's energies can be several meV off.", "Spins are parallel out to 2.47 Å, and opposed in all of the Mn–Mn pairs at 3.89 Å and in none at 3.92 Å. The spins form (001) layers 3.9 Å apart, two up and two down.", "This is the lowest state found from 19 collinear starts. The list's distances and energies, per Mn, are from rougher runs with fewer k-points, on the structure relaxed from parallel spins. With the two compared states relaxed and with the full k-points, this state lies 9.3 meV per Mn below parallel spins. The list leaves out further states, from +39 up."]}}